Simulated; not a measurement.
{"material": "Fm-3m K₂O(111) on Pnma SnS(100)", "family": "junctions of semiconductors and insulators", "design": {"substrate": "SnS", "film": "K2O", "fit": 1}, "method": "One abrupt interface between two stoichiometric slabs in vacuum, at 0 K, with the film strained to the substrate. Indices are on the axes of each space group's standard setting. Each crystal was relaxed beforehand in r²SCAN+rVV10 in VASP. The learned potential PET-MAD ranked its faces and endings, and with D3 chose the arrangement, and but for magnetic metals and some other magnets set the film's thinning and inner displacements and each slab's far face, which DFT holds as they are. r²SCAN+rVV10 in our DFT code (PAW, 480 eV, dipole correction) relaxed up to 6 Å on each side of the interface, and the same atoms of each slab alone, for up to three pairs of endings. The values are those of the pair with the highest work of separation less the cost of its two cuts, which is the potential's less what the bare slabs gain in DFT. Band edges are those of the unstrained bulk crystals in HSE06, plus any spin–orbit shift from r²SCAN in VASP, lined up by the atoms' potentials in each slab's middle, and followed to the interface along any field there.", "check_against_measurements": {"summary": "The valence offsets were compared with published measurements on 103 pairs, whatever face was measured, and the conduction offsets on 40, many of them derived from measured gaps. They were 0.91 and 0.93 eV off (root mean square). Half of the valence offsets were within 0.38 eV, but 19 missed by over 1 eV, and the worst by 3.9 eV. Sorted afterwards, those with a face that is said to be made neutral by a partly filled plane, or with a warning of a field, did no better than predicting no change, and those with a gap of over 6 eV were about 1.2 eV off. The work and the dipole are unchecked. About a fifth of the library was added after this comparison: most of its magnets, ordered alloys and semimetals, every crystal of over 24 atoms, and those with Pr, Nd or a noble gas.", "properties": {"valence offset": {"bar": "missed, with a mean error in a change of 0.92 eV, against a bar of 0.35 and 1.76 for predicting no change", "least_change_taken_as_resolved": "0.95 eV"}, "conduction offset": {"bar": "missed, with a mean error in a change of 0.70 eV, against a bar of 0.35 and 1.42 for predicting no change", "least_change_taken_as_resolved": "0.95 eV"}}}, "known_limit": "Our DFT code often warns that a k-mesh, which is shifted off Γ, lacks the crystal's symmetry. For 107 bulk crystals with that warning, the HSE06 gaps were within 0.1 eV of VASP's. Its effect on the slabs is untested.", "warnings": ["Nothing tests how far the two crystals would react in time, or whether this interface could be grown. Other faces, endings or oxygen contents can give very different values."], "caution": "Some of these results are doubtful; see the notes after them.", "substrate": {"formula": "SnS", "space_group": "Pnma", "lattice_lengths_A": [11.164, 3.962, 4.426], "face": "(100)", "cells_in_the_ending": 1, "outer_planes_before_relaxing": "Sn, S at 0.3 Å, S at 2.6 Å, Sn at 2.9 Å", "on_the_relaxed_bare_face": "each element's outermost atom lies at a depth of 0.0 Å for Sn and 0.4 Å for S", "hse06_gap_eV": 1.23, "r2scan_rvv10_gap_without_spin_orbit_coupling_eV": 1.05, "spin_orbit_coupling_included": true, "bare_ionisation_energy_eV": 4.74, "bare_electron_affinity_eV": 3.51}, "film": {"formula": "K2O", "space_group": "Fm-3m", "lattice_lengths_A": [6.331, 6.331, 6.331], "face": "(111)", "cells_in_the_ending": 1, "outer_planes_before_relaxing": "K, O at 0.9 Å, K at 1.8 Å", "on_the_relaxed_bare_face": "each element's outermost atom lies at a depth of 0.0 Å for K and 1.0 Å for O", "note": "The lattice lengths are the unstrained crystal's, and the bare levels the strained film's.", "hse06_gap_eV": 3.22, "r2scan_rvv10_gap_without_spin_orbit_coupling_eV": 2.21, "spin_orbit_coupling_included": false, "bare_ionisation_energy_eV": 2.78, "bare_electron_affinity_eV": -0.43}, "fit": "2 cells of K₂O(111) on 2 of SnS(100), with [10-1] along [001], in 35.1 Å² and 62 atoms; the film is strained by +2.2% and −1.1% in the plane and −0.4% along its normal", "values": {"valence_offset_eV": 0.58, "conduction_offset_eV": 2.57, "work_of_separation_J_per_m2": 0.35, "shortest_distance_across_A": 3.37, "interface_dipole_eV": -1.37, "alignment": "staggered (type II), with the lower conduction edge in SnS and the higher valence edge in K₂O"}, "standard_errors": {"valence_offset_eV": 0.2, "conduction_offset_eV": 0.2, "interface_dipole_eV": 0.2}, "definitions": {"valence_offset_eV": "The film's valence edge less the substrate's.", "conduction_offset_eV": "The film's conduction edge less the substrate's.", "work_of_separation_J_per_m2": "The energy to part the interface into two relaxed slabs, with the film still strained.", "shortest_distance_across_A": "The shortest distance between an atom of the substrate and one of the film.", "interface_dipole_eV": "How far joining raises the film's levels against the substrate's, from where a common vacuum level puts them.", "standard_errors": "Rough allowances for tied endings, a field in a slab, charge in r²SCAN's bands or a semimetal's gap on the k-mesh. They aren't statistical, and leave out the method's own error."}, "search": ["the learned potential PET-MAD, with D3's dispersion, relaxed 32 placings, and has a work of separation of 0.47 J/m² for this one", "SnS ends, before relaxing and in one cell of its face, in Sn, S at 0.3 Å, S at 2.6 Å, Sn at 2.9 Å", "K₂O ends, before relaxing and in one cell of its face, in K, O at 0.9 Å, K at 1.8 Å"], "other_endings": [], "bonding": "shortest distance across 3.37 Å (K–S, the film's atom first); contacts within 1.17 times their covalent radii and 0.7 Å of both atoms' shortest: K–S 5.7 per nm² at 3.37–3.40 Å, K–Sn 11.4 per nm² at 3.64–3.78 Å", "structure": {"cell_A": [[0.0, 4.426, 0.0], [-7.924, 0.0, 0.0], [0.0, 0.0, 53.76]], "symbols": "Sn S S Sn Sn S S Sn Sn S S Sn Sn S S Sn Sn S S Sn Sn S S Sn Sn S S Sn Sn S S Sn K O K K O K K O K K O K K O K K O K K O K K O K K O K K O K", "substrate_atoms": 32, "positions_from_the_learned_potential_A": [[-1.0, 3.97, 7.28], [-2.98, 2.23, 7.64], [-1.0, 0.01, 9.84], [-2.98, 1.74, 10.19], [-0.99, 2.77, 12.89], [-2.97, 0.07, 13.23], [-0.99, 2.28, 15.48], [-2.97, 0.56, 15.82], [-0.99, 3.87, 18.47], [-2.97, 2.14, 18.82], [-0.99, 4.36, 21.06], [-2.97, 1.66, 21.41], [-0.97, 2.65, 24.09], [-2.96, 4.4, 24.43], [-0.99, 2.17, 26.71], [-2.97, 0.39, 26.96], [-4.96, 3.97, 7.28], [-6.94, 2.23, 7.64], [-4.96, 0.01, 9.84], [-6.94, 1.74, 10.19], [-4.95, 2.77, 12.89], [-6.93, 0.07, 13.23], [-4.95, 2.28, 15.48], [-6.93, 0.56, 15.82], [-4.95, 3.87, 18.47], [-6.93, 2.14, 18.82], [-4.95, 4.36, 21.06], [-6.93, 1.66, 21.41], [-4.96, 2.66, 24.08], [-6.93, 4.4, 24.46], [-4.95, 2.17, 26.69], [-6.93, 0.43, 27.0], [-4.82, 3.53, 46.48], [-3.53, 1.31, 45.44], [-6.17, 1.32, 44.54], [-3.57, 1.32, 42.73], [-6.21, 1.32, 41.82], [-4.9, 3.53, 40.93], [-6.23, 1.32, 39.11], [-4.9, 3.53, 38.2], [-3.58, 1.32, 37.29], [-4.91, 3.53, 35.47], [-3.61, 1.31, 34.63], [-6.24, 1.33, 33.65], [-3.67, 1.31, 31.82], [-6.29, 1.33, 30.98], [-5.0, 3.48, 29.87], [-0.86, 1.31, 46.48], [-7.5, 3.53, 45.44], [-2.2, 3.53, 44.54], [-7.53, 3.53, 42.73], [-2.25, 3.53, 41.82], [-0.94, 1.32, 40.93], [-2.26, 3.53, 39.11], [-0.94, 1.32, 38.2], [-7.54, 3.53, 37.29], [-0.94, 1.32, 35.47], [-7.55, 3.53, 34.62], [-2.28, 3.53, 33.67], [-7.59, 3.56, 31.79], [-2.32, 3.54, 31.06], [-1.06, 1.38, 29.96]], "relaxed_positions_A": [[-1.0, 3.97, 7.28], [-2.98, 2.23, 7.64], [-1.0, 0.01, 9.84], [-2.98, 1.74, 10.19], [-0.99, 2.77, 12.89], [-2.97, 0.07, 13.23], [-0.99, 2.28, 15.48], [-2.97, 0.56, 15.82], [-0.99, 3.87, 18.47], [-2.97, 2.14, 18.82], [-0.99, 4.36, 21.06], [-2.97, 1.66, 21.41], [-0.97, 2.71, 24.1], [-2.96, 4.45, 24.45], [-0.98, 2.22, 26.69], [-2.96, 0.45, 27.0], [-4.96, 3.97, 7.28], [-6.94, 2.23, 7.64], [-4.96, 0.01, 9.84], [-6.94, 1.74, 10.19], [-4.95, 2.77, 12.89], [-6.93, 0.07, 13.23], [-4.95, 2.28, 15.48], [-6.93, 0.56, 15.82], [-4.95, 3.87, 18.47], [-6.93, 2.14, 18.82], [-4.95, 4.36, 21.06], [-6.93, 1.66, 21.41], [-4.96, 2.72, 24.1], [-6.92, 4.46, 24.47], [-4.93, 2.23, 26.68], [-6.9, 0.51, 27.06], [-4.85, 3.52, 46.45], [-3.56, 1.31, 45.41], [-6.19, 1.31, 44.51], [-3.59, 1.31, 42.69], [-6.23, 1.31, 41.79], [-4.92, 3.53, 40.9], [-6.25, 1.31, 39.07], [-4.92, 3.53, 38.17], [-3.6, 1.31, 37.25], [-4.93, 3.53, 35.43], [-3.62, 1.31, 34.54], [-6.26, 1.32, 33.62], [-3.68, 1.29, 31.79], [-6.31, 1.31, 30.89], [-4.99, 3.46, 29.85], [-0.88, 1.31, 46.45], [-7.52, 3.52, 45.41], [-2.23, 3.52, 44.51], [-7.55, 3.52, 42.69], [-2.27, 3.52, 41.79], [-0.96, 1.31, 40.9], [-2.29, 3.53, 39.07], [-0.96, 1.31, 38.17], [-7.56, 3.53, 37.25], [-0.97, 1.31, 35.43], [-7.57, 3.53, 34.53], [-2.3, 3.52, 33.63], [-7.61, 3.55, 31.76], [-2.35, 3.53, 30.96], [-1.06, 1.37, 29.96]], "largest_force_eV_per_A": 0.019}, "notes_on_the_results": {"warnings": ["In r²SCAN's narrower gaps the two crystals' bands overlap, so charge that passes between them may make the offsets too small."]}, "run_times": ["structure search with the learned potential PET-MAD and D3 (62 atoms): 97 s on 16 vCPUs (AMD EPYC).", "r²SCAN+rVV10 potentials and edges of a bulk crystal in our DFT code, 2 runs (3 to 8 atoms): 8 s each on 16 vCPUs (AMD EPYC, Intel Xeon).", "HSE06 band edges of a bulk crystal in our DFT code, 2 runs (3 to 8 atoms): 5 to 20 s each on 16 vCPUs (AMD EPYC, Intel Xeon).", "r²SCAN+rVV10 relaxation of a slab in our DFT code, 3 runs (30 to 62 atoms): 33 to 521 s each on 16 vCPUs (AMD EPYC, Intel Xeon).", "r²SCAN+rVV10 single point of a slab in our DFT code, 3 runs (30 to 62 atoms): 25 to 446 s each on 16 vCPUs (AMD EPYC, Intel Xeon)."]}